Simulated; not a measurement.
{"formula": "Na4ScSbO6", "space_group": "C2", "property": "band gap", "method": {"name": "HSE06, without phonons or spin–orbit coupling, but for the values that name the coupling", "program": "dft", "known_error": "In our tests on crystals other than halides to which it gave 4 to 6 eV, HSE06 missed 14 measured band gaps by 0.4 eV on average, nearly always too narrow, and 28 edges of absorption by as much, either way."}, "notes": ["HSE06's band edges were sought on its k-mesh, at points where the ground state's bands lie at or near their edges, and where its own levels pointed to a narrower gap. So a place that symmetry doesn't fix is usually taken from those bands, and is only rough.", "The change that spin–orbit coupling makes to the gap is from HSE06 made self-consistent with it.", "Coordinates of k are in the reciprocal axes of the conventional cell."], "values": {"band_gap_eV": 4.85, "gap_type": "indirect", "valence_top_at": "near k = (0.37, 0.45, −0.17)", "conduction_bottom_at": "Γ", "least_direct_gap_eV": 4.96, "least_direct_gap_at": "Γ", "band_gap_with_spin_orbit_eV": 4.85, "least_direct_gap_with_spin_orbit_eV": 4.96}, "structure": {"cell": {"a": 5.516, "b": 9.53, "c": 5.729, "beta": 109.2}, "sites": [["Na", "2a", 0, 0, 0], ["Na", "2a", 0, 0.3165, 0], ["Na", "2a", 0, 0.657, 0], ["Na", "2b", 0, 0.1584, 0.5], ["Sc", "2b", 0, 0.8258, 0.5], ["Sb", "2b", 0, 0.491, 0.5], ["O", "4c", 0.2008, 0.6503, 0.7102], ["O", "4c", 0.2313, 0.4771, 0.2928], ["O", "4c", 0.2444, 0.3474, 0.7105]], "relaxed_in": "r²SCAN", "starting_structure": "a guess, made by putting other elements into another crystal's structure, and relaxing or resizing it with learned potentials"}, "ground_state": {"method": "r²SCAN", "program": "dft", "energy_above_hull_meV_per_atom": 0, "band_gap_eV": 3.78, "band_gap_with_spin_orbit_eV": 3.79, "magnetic_order": "none"}, "run_times": {"this_property": ["HSE06 single point with band energies, 2 runs (12 atoms): 9 s (36 k-points, bands at 4 k-points) and 9 s (3×3×3 k-mesh, bands at 1 k-point) on 16 vCPUs (AMD EPYC).", "HSE06+SOC single point with band energies (12 atoms, 3×3×3 k-mesh, bands at 1 k-point): 45 s on 16 vCPUs (AMD EPYC).", "Together these used 17 vCPU-minutes."]}}